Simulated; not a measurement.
{"formula": "K3ReO5", "space_group": "P3_121", "property": "Bader charges", "method": {"name": "r²SCAN, with Bader's analysis of the density", "program": "our DFT code", "known_error": "In our tests on over 100 crystals, our DFT code's and VASP's mean charges of an element differed by 0.01 e in the median, and by about 0.3 e at most, in perchlorates, where our DFT code's match a calculation with all the electrons."}, "notes": ["Sites are numbered by element in the order of the structure's list, and are given only where an element's atoms differ by 0.05 e or more.", "A Bader charge is not an oxidation state: in a salt it's usually smaller, and in an alloy it also counts how the atoms share the space.", "Our own script averages the atoms' charges, and gives any maximum of the density on a bond between two like atoms of a non-metal or metalloid to those atoms.", "The values leave out spin–orbit coupling.", "The remaining notes are on the crystal's structure and ground state.", "The gap in r²SCAN is typically 20 to 30% too narrow, by our tests."], "values": {"mean_charges_e": {"K": 0.87, "Re": 2.98, "O": -1.12}, "charges_of_unlike_sites_e": {"O1": -1.1, "O2": -1.09, "O3": -1.15}, "mean_basin_volumes_Å3": {"K": 19.6, "Re": 10.5, "O": 17.2}}, "structure": {"cell": {"a": 6.085, "c": 14.534}, "sites": [["K", "3a", 0.2818, 0, "1/3"], ["K", "6c", 0.0757, 0.3699, 0.9169], ["Re", "3b", 0.3816, 0, "5/6"], ["O", "3b", 0.6765, 0, "5/6"], ["O", "6c", 0.1573, 0.8465, 0.9244], ["O", "6c", 0.2284, 0.7009, 0.767]], "relaxed_in": "r²SCAN", "starting_structure": "a guess, made by putting other elements into another crystal's structure, and relaxing or resizing it with learned potentials"}, "ground_state": {"method": "r²SCAN", "program": "our DFT code", "energy_above_hull_meV_per_atom": 0, "magnetic_order": "none"}, "run_times": {"this_property": ["Our DFT code, r²SCAN single point with Bader charges (27 atoms, 108 k-points): 15 s on 16 vCPUs (AMD EPYC)."]}}